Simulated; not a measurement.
{"property": "how strain changes a point defect's energies", "host": "β-Ga2O3", "formula": "Ga2O3", "defect": "Ca on a site of Ga paired with Sn on a site of Ga", "symbol": "Ca_Ga–Sn_Ga", "method": "Plane-wave PAW DFT, in a supercell of 170 sites with one k-point away from Γ, Gaussian smearing of 0.01 eV and no symmetry, at 0 K and without vibrations, dispersion or spin–orbit coupling. Each charge starts from its own lowest site, structure and spin, which a search of many sites, rebonded shapes and random moves had found in r²SCAN and HSE06, without strain and with an older build. HSE06 relaxed the atoms to 0.005 eV/Å without strain, and to 0.01 at each strain of the series. DD-r²SCAN, r²SCAN and HSEsol each moved the atoms again, without strain. Each method has its own lattice and elastic constants, and its cutoff's middle is 510 eV in HSE06, 570 eV in DD-r²SCAN, 570 eV in r²SCAN and 570 eV in HSEsol. DD-r²SCAN is a dielectric-dependent global hybrid on r²SCAN, whose 26.5% of exact exchange is the inverse of r²SCAN's optical permittivity. G₀W₀ gives only the slope of the host's gap, on r²SCAN's orbitals and lattice and among 4×2×2 k-points, and warned that its gap or screening isn't converged. Each relaxed cell was searched for lower electronic states, with an open shell's net spin held. A strained one starts from the unstrained structure and magnetic order, so another form may come lower under strain. Dipoles come from the stress less the perfect supercell's, averaged over the defect's own symmetry. Charged formation energies have Kumagai and Oba's correction, with r²SCAN's static permittivity and its slope in the strain. Their dipoles take the band edge's own slope, in place of the program's estimated offset.", "known_error": "Against measurements, and as a share of their mean size, HSE06 missed the volumes of 12 dopants in Si, Ge, GaAs and diamond by 20% on average, the pressure shifts of 16 levels in Si, Ge, GaAs and InP by 19%, and the traceless dipoles of 6 defects in Si and diamond by 26%, with every clear sign right. Most of those levels' shifts are largely the band's own. No other host was checked, and so no oxide or nitride.", "definitions": "Strain and stress are positive in tension. The conventional cell's a lies along x and its b in the plane of x and y, and tensors are listed as xx, yy, zz, yz, xz and xy. The elastic dipole is minus the formation energy's slope in the strain, with the atoms' chemical potentials fixed. The relaxation volume is that energy's slope in the pressure, where 1 Å³ is 6.24 meV/GPa. It's the crystal's change of volume at a fixed number of sites. An atom's listed neighbours are only its nearest, and may leave out bonds that are over about a tenth longer. A charged defect's values depend on where its electrons go, and have the Fermi level tied to the valence band's top unless they name the conduction band. Where a strain splits either edge, dipoles and slopes take its mean, while the series takes the highest valence state and the lowest conduction one. Under biaxial strain the crystal is a film on the named plane with a free face, and under uniaxial stress a bar along the named direction with free sides, both by linear elasticity. The values hold only for the printed form and its copies under the host's symmetry. Any form on an unlike site or along an unlike bond wasn't strained, though it can lie close in energy and have slopes of the other sign.", "notes": ["All the methods share a supercell and k-point that needn't have the host's symmetry. Where an unpaired electron has nearly equal orbitals to choose from, that can pick one or turn the dipole.", "r²SCAN has no value for the charge +1, since its spin was shared out differently.", "At a biaxial strain of -2% in HSE06, the charge +1 may have changed its form, as an atom moved 0.23 Å and its spin moved."], "host_crystal": {"space_group": "C2/m", "a_b_c_Å": {"HSE06": [12.279, 3.042, 5.808], "DD-r²SCAN": [12.163, 3.017, 5.77], "r²SCAN": [12.256, 3.04, 5.809], "HSEsol": [12.166, 3.019, 5.764]}, "β_in_HSE06_degrees": 103.8, "volume_per_atom_Å3": {"HSE06": 10.53, "DD-r²SCAN": 10.28, "r²SCAN": 10.51, "HSEsol": 10.28}, "bulk_modulus_GPa": {"HSE06": 181, "DD-r²SCAN": 197, "r²SCAN": 181, "HSEsol": 190}, "elastic_constants_in_HSE06_GPa": {"C11": 246, "C12": 127, "C13": 135, "C15": -19, "C22": 357, "C23": 81, "C25": 14, "C33": 358, "C35": 8, "C44": 52, "C46": 18, "C55": 76, "C66": 99}, "band_gap_eV": {"HSE06": 4.19, "DD-r²SCAN": 5.74, "r²SCAN": 3.02, "HSEsol": 4.31}, "gap_under_pressure_meV_per_GPa": {"HSE06": 46.3, "DD-r²SCAN": 44.7, "r²SCAN": 45.0, "HSEsol": 44.4, "G₀W₀": 53.8}, "dipole_to_add_per_unit_charge_for_the_conduction_band_in_HSE06_eV": [8.4, 7.8, 9.0, 0.0, -0.6, 0.0]}, "states": [{"charge": 1, "net_spin_μB": 1, "structure_in_HSE06": {"point_group_within_0.04_Å": "1", "in_words": "One Sn has 6 O at 2.02 to 2.10 Å, and lies on a site of Ga, which in the perfect crystal has 6 neighbours at a mean 2.00 Å. One Ca has 6 O at 2.13 to 2.32 Å, and lies on a site of Ga, which in the perfect crystal has 6 neighbours at a mean 2.00 Å. The host's other largest moves are O by 0.41 Å and O by 0.31 Å. The largest moments, in μB, are 0.79 on O.", "nearest_atoms_Å": ["Ca -0.91 -0.76 -1.09", "Sn 0.91 0.76 1.09", "O 2.89 0.76 1.49", "O 0.53 -0.82 2.31", "O 0.58 2.35 2.30", "O -1.04 0.92 0.48", "O 1.21 -0.81 -0.23", "O 1.08 2.33 -0.30", "O -3.01 -0.76 -1.39", "O -0.39 1.02 -2.25", "O -0.45 -2.63 -2.37", "O -0.97 -2.47 0.48"]}, "Bader_charges_and_volumes_in_HSE06": "Sn +2.61 e and 9.5 Å³; Ca +1.59 e and 10.5 Å³; the perfect host's Ga +2.01 e and 7.7 Å³; the perfect host's O -1.34 e and 12.4 Å³", "elastic_dipole_eV": {"HSE06": [19.6, 24.8, 20.8, -1.7, 2.5, -0.3], "DD-r²SCAN": [21.2, 27.0, 22.4, -1.8, 2.5, -0.4], "HSEsol": [15.8, 23.5, 17.9, -2.1, 2.3, 1.5]}, "relaxation_volume_Å3": {"HSE06": 19.0, "DD-r²SCAN": 18.9, "HSEsol": 15.7}, "relaxation_volume_with_the_Fermi_level_at_the_conduction_band_Å3": {"HSE06": 26.5, "DD-r²SCAN": 26.0, "HSEsol": 22.8}, "slopes_of_the_formation_energy": {"meV_per_%_of_biaxial_strain": {"(0 0 1)": {"HSE06": -321, "DD-r²SCAN": -345, "HSEsol": -282}}, "meV_per_%_of_strain_under_uniaxial_stress": {"[1 0 0]": {"HSE06": -64, "DD-r²SCAN": -70, "HSEsol": -40}}}}, {"charge": 0, "net_spin_μB": 0, "structure_in_HSE06": {"point_group_within_0.1_Å": "1", "in_words": "One Sn has 6 O at 2.02 to 2.11 Å, and lies on a site of Ga, which in the perfect crystal has 6 neighbours at a mean 2.00 Å. One Ca has 6 O at 2.14 to 2.35 Å and 1 Ga at 3.08 Å, and lies on a site of Ga, which in the perfect crystal has 6 neighbours at a mean 2.00 Å. The host's other largest moves are O by 0.34 Å and O by 0.31 Å.", "nearest_atoms_Å": ["Ca -0.90 -0.78 -1.11", "Sn 0.90 0.78 1.11", "O 2.88 0.78 1.50", "O 0.53 -0.81 2.32", "O 0.58 2.37 2.32", "O -1.04 0.94 0.49", "O 1.21 -0.78 -0.21", "O 1.08 2.34 -0.29", "O -3.02 -0.75 -1.37", "O -0.37 -2.55 -2.27", "O -0.39 1.04 -2.25", "O -0.97 -2.44 0.50", "Ga -0.85 -3.85 -0.98"]}, "Bader_charges_and_volumes_in_HSE06": "Sn +2.61 e and 9.5 Å³; Ca +1.58 e and 10.4 Å³", "elastic_dipole_eV": {"HSE06": [19.3, 23.7, 19.1, -0.3, 0.8, -0.3], "DD-r²SCAN": [20.4, 25.7, 20.5, -0.4, 0.5, -0.4], "r²SCAN": [19.1, 24.0, 19.0, -0.4, 0.4, -0.4], "HSEsol": [19.3, 24.3, 19.5, -0.4, 0.4, -0.4]}, "relaxation_volume_Å3": {"HSE06": 18.2, "DD-r²SCAN": 17.8, "r²SCAN": 18.1, "HSEsol": 17.5}, "slopes_of_the_formation_energy": {"meV_per_%_of_biaxial_strain": {"(0 0 1)": {"HSE06": -315, "DD-r²SCAN": -333, "r²SCAN": -312, "HSEsol": -312}}, "meV_per_%_of_strain_under_uniaxial_stress": {"[1 0 0]": {"HSE06": -65, "DD-r²SCAN": -66, "r²SCAN": -60, "HSEsol": -61}}}}], "levels": [{"transition": "(+1/0)", "above_the_valence_band_eV": {"HSE06": 0.48, "DD-r²SCAN": 1.23, "HSEsol": 0.45}, "growth_of_its_distance_from_the_valence_band_meV_per_GPa": {"HSE06": -5, "DD-r²SCAN": -7, "HSEsol": 11}, "growth_of_its_distance_from_the_conduction_band_meV_per_GPa": {"HSE06": 52, "DD-r²SCAN": 51, "HSEsol": 33}}], "agreement_of_the_methods": "Each of the defect's volumes and slopes has 3 to 4 methods. Of the 9 that aren't close to zero, they differ on the sign of 1 (the shift of (+1/0) from the valence band), and their range is a median 17% of the largest size. They differ on the order of the charges' volumes.", "series_in_HSE06": {"hydrostatic_pressure": {"volume_change_%": [-1.5, 0.0, 1.5], "pressure_GPa": [2.8, 0.0, -2.63], "band_gap_eV": [4.316, 4.19, 4.065], "charge_+1": {"change_in_formation_energy_meV": [304, 0, -322], "the_same_at_the_conduction_band_meV": [430, 0, -447], "mean_distance_from_Sn_to_its_6_nearest_O_Å": [2.044, 2.051, 2.058], "mean_distance_from_Ca_to_its_6_nearest_O_Å": [2.254, 2.254, 2.265]}, "charge_0": {"change_in_formation_energy_meV": [309, 0, -305], "mean_distance_from_Sn_to_its_6_nearest_O_Å": [2.042, 2.049, 2.056], "mean_distance_from_Ca_to_its_6_nearest_O_Å": [2.238, 2.249, 2.26]}, "(+1/0)_above_the_valence_band_eV": [0.485, 0.48, 0.496]}, "biaxial_strain_on_(0 0 1)": {"strain_%": [-2.0, -1.0, 0.0, 1.0, 2.0], "stress_GPa": [-7.17, -3.62, 0.0, 3.62, 7.17], "volume_change_per_unit_strain": 1.39, "band_gap_eV": [4.386, 4.293, 4.19, 4.038, 3.861], "rise_of_the_valence_top_beyond_its_mean_slope_meV": [-2, -1, 0, 41, 98], "charge_+1": {"change_in_formation_energy_meV": [580, 312, 0, -281, -551], "the_same_at_the_conduction_band_meV": [775, 414, 0, -433, -881], "mean_distance_from_Sn_to_its_6_nearest_O_Å": [2.037, 2.043, 2.051, 2.058, 2.066], "mean_distance_from_Ca_to_its_6_nearest_O_Å": [2.242, 2.244, 2.254, 2.266, 2.279]}, "charge_0": {"change_in_formation_energy_meV": [609, 311, 0, -318, -639], "mean_distance_from_Sn_to_its_6_nearest_O_Å": [2.035, 2.042, 2.049, 2.057, 2.064], "mean_distance_from_Ca_to_its_6_nearest_O_Å": [2.226, 2.237, 2.249, 2.261, 2.274]}, "(+1/0)_above_the_valence_band_eV": [0.509, 0.479, 0.48, 0.443, 0.392]}, "uniaxial_stress_along_[1 0 0]": {"strain_%": [-1.0, 0.0, 1.0], "stress_GPa": [-1.6, 0.0, 1.59], "volume_change_per_unit_strain": 0.39, "band_gap_eV": [4.221, 4.19, 4.157], "charge_+1": {"change_in_formation_energy_meV": [63, 0, -60], "the_same_at_the_conduction_band_meV": [93, 0, -94], "mean_distance_from_Sn_to_its_6_nearest_O_Å": [2.049, 2.051, 2.052], "mean_distance_from_Ca_to_its_6_nearest_O_Å": [2.252, 2.254, 2.256]}, "charge_0": {"change_in_formation_energy_meV": [64, 0, -64], "mean_distance_from_Sn_to_its_6_nearest_O_Å": [2.048, 2.049, 2.051], "mean_distance_from_Ca_to_its_6_nearest_O_Å": [2.247, 2.249, 2.251]}, "(+1/0)_above_the_valence_band_eV": [0.481, 0.48, 0.476]}}, "run_times": ["HSE06 relaxation and search for lower states of the perfect supercell, in the DFT code (170 atoms): 29 s on one H200.", "HSE06 relaxation and search for lower states, in the DFT code, 3 runs (170 atoms): 32 to 54 s each on one H100.", "HSE06 relaxations and searches for lower states under strain of the perfect supercell, in the DFT code, 2 runs (170 atoms): 53 to 57 s each on one H200.", "HSE06 relaxations and searches for lower states under strain of the perfect supercell, in the DFT code (170 atoms): 91 s on one H100.", "HSE06 relaxations and searches for lower states under strain, in the DFT code, 2 runs (170 atoms): 212 to 315 s each on one H100.", "DD-r²SCAN relaxation and search for lower states of the perfect supercell, in the DFT code (170 atoms): 42 s on one H200.", "DD-r²SCAN relaxation and search for lower states, in the DFT code, 2 runs (170 atoms): 42 to 66 s each on one H100.", "r²SCAN relaxation and search for lower states of the perfect supercell, in the DFT code (170 atoms): 139 s on 8 vCPUs (AMD EPYC).", "r²SCAN relaxation and search for lower states, in the DFT code, 2 runs (170 atoms): 190 to 832 s each on 8 vCPUs (AMD EPYC 9755).", "HSEsol relaxation and search for lower states of the perfect supercell, in the DFT code (170 atoms): 41 s on one H100.", "HSEsol relaxation and search for lower states, in the DFT code, 2 runs (170 atoms): 42 to 103 s each on one H100."]}